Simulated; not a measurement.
{"formula": "Ta4Nb4Pd", "space_group": "I4/mmm", "property": "orbital make-up of the electronic states", "method": {"name": "r²SCAN, with Löwdin's projections of the states", "program": "our DFT code", "known_error": "In our tests on 61 crystals, our DFT code and VASP agreed within 0.05 eV on a centre and 1 point on a share nine times in ten, but another choice of orbitals often changes a share by 10 to 60% of itself, and typically moves a centre by 0.1 eV, or by 0.3 for an early metal's d and 0.7 for a metal's p."}, "notes": ["Our DFT code projects the states on free atoms' orbitals, made orthogonal by Löwdin's method, and our own script averages over energy, so counts and shares are approximate.", "A shell's centre is the mean energy of the middle 80% of its filled states, over all its element's atoms, and its marks are the means around their 10% and 90% points. Its count includes its share of the bonds, so a formally empty shell has one too.", "Energies are from the Fermi level, and states are counted down to −12 eV, or −17 for Ta 5d and Nb 4d. A shell may have gaps between its marks, so its centre is a mean and needn't be a level. Weight in a distant band can pull a mark far out, and the centre too.", "Densities of states are of both spins, and are converged to about 5%, except beside narrow peaks and in dips. Those at the Fermi level are averaged over about 0.1 eV, so beside a steep edge they take in its tail.", "The rest of the states lies in shells that aren't named, such as most elements' outer s, or in no orbital, as between the atoms. Most metals' empty p shells aren't projected on, so their neighbours' counts and shares take in part of that weight.", "These states are calculated without spin–orbit coupling, which would split Ta 5d."], "structure": {"cell": {"a": 9.717, "c": 3.358}, "sites": [["Ta", "8h", 0.3336, 0.3336, 0], ["Nb", "8i", 0.3311, 0, 0], ["Pd", "2a", 0, 0, 0]], "relaxed_in": "r²SCAN", "starting_structure": "a guess, made by putting other elements into another crystal's structure, and relaxing or resizing it with learned potentials"}, "values": {"filled_shells": {"Ta 5d": {"electrons_per_atom": 3.9, "centre_eV": -2.01, "lower_mark_eV": -4.3, "upper_mark_eV": -0.5}, "Nb 4d": {"electrons_per_atom": 4.3, "centre_eV": -1.76, "lower_mark_eV": -3.7, "upper_mark_eV": -0.4}, "Pd 4d": {"electrons_per_atom": 9.1, "centre_eV": -4.15, "lower_mark_eV": -5.0, "upper_mark_eV": -2.2}}, "states_at_the_fermi_level_per_eV_per_atom": 0.75, "mean_states_per_eV_per_atom_in_ranges_from_the_fermi_level": {"−1.5 to 0 eV": 1.19, "−0.3 to 0 eV": 0.84, "0 to 0.3 eV": 0.68, "0 to 1.5 eV": 0.75}, "shares_at_the_fermi_level_percent": {"Nb 4d": 43, "Ta 5d": 39, "Pd 4d": 2, "the rest": 16}, "states_at_the_fermi_level_per_eV_per_atom_of_its_element": {"Ta 5d": 0.66, "Nb 4d": 0.73, "Pd 4d": 0.14}}, "ground_state": {"method": "r²SCAN", "program": "our DFT code", "energy_above_hull_meV_per_atom": 0, "magnetic_order": "none"}, "notes_on_the_results": {"notes": ["Within 1.5 eV of the Fermi level the density of states, per eV and atom and averaged over about 0.1 eV, is highest (1.52) at −0.55 eV. Within 1.5 eV of the Fermi level it is lowest (0.64) at +1.10 eV."]}, "run_times": {"this_property": ["Our DFT code, r²SCAN single point with density of states (9 atoms, 11×11×11 k-mesh, 21×21×21 k-mesh for the density of states): 56 s on 16 vCPUs (AMD EPYC)."]}}